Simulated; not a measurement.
{"material": "I-42m Cu₂HgSiTe₄(001) on Pnma MoO₃(100)", "family": "junctions of semiconductors and insulators", "design": {"substrate": "MoO3", "film": "Cu2HgSiTe4", "fit": 1}, "method": "One abrupt interface between two stoichiometric slabs in vacuum, at 0 K, with the film strained to the substrate. Indices are on the axes of each space group's standard setting. Each crystal was relaxed beforehand in r²SCAN+rVV10 in VASP. The learned potential PET-MAD ranked its faces and endings, and with D3 chose the arrangement, and but for magnetic metals and some other magnets set the film's thinning and inner displacements and each slab's far face, which DFT holds as they are. r²SCAN+rVV10 in our DFT code (PAW, 480 eV, dipole correction) relaxed up to 6 Å on each side of the interface, and the same atoms of each slab alone, for up to three pairs of endings. The values are those of the pair with the highest work of separation less the cost of its two cuts, which is the potential's less what the bare slabs gain in DFT. Band edges are those of the unstrained bulk crystals in HSE06, plus any spin–orbit shift from r²SCAN in VASP, lined up by the atoms' potentials in each slab's middle, and followed to the interface along any field there.", "check_against_measurements": {"summary": "The valence offsets were compared with published measurements on 103 pairs, whatever face was measured, and the conduction offsets on 40, many of them derived from measured gaps. They were 0.91 and 0.93 eV off (root mean square). Half of the valence offsets were within 0.38 eV, but 19 missed by over 1 eV, and the worst by 3.9 eV. Sorted afterwards, those with a face that is said to be made neutral by a partly filled plane, or with a warning of a field, did no better than predicting no change, and those with a gap of over 6 eV were about 1.2 eV off. The work and the dipole are unchecked. About a fifth of the library was added after this comparison: most of its magnets, ordered alloys and semimetals, every crystal of over 24 atoms, and those with Pr, Nd or a noble gas.", "properties": {"valence offset": {"bar": "missed, with a mean error in a change of 0.92 eV, against a bar of 0.35 and 1.76 for predicting no change", "least_change_taken_as_resolved": "0.95 eV"}, "conduction offset": {"bar": "missed, with a mean error in a change of 0.70 eV, against a bar of 0.35 and 1.42 for predicting no change", "least_change_taken_as_resolved": "0.95 eV"}}}, "warnings": ["Spin–orbit coupling may close or invert Cu₂HgSiTe₄'s gap, which these edges don't allow for, so they may be out by a few tenths of an eV.", "Nothing tests how far the two crystals would react in time, or whether this interface could be grown. Other faces, endings or oxygen contents can give very different values."], "caution": "Some of these results are doubtful; see the notes after them.", "substrate": {"formula": "MoO3", "space_group": "Pnma", "lattice_lengths_A": [13.616, 3.687, 3.901], "face": "(100)", "cells_in_the_ending": 1, "outer_planes_before_relaxing": "O, MoO at 1.8 Å, O at 2.2 Å", "on_the_relaxed_bare_face": "each element's outermost atom lies at a depth of 0.0 Å for O and 1.7 Å for Mo", "hse06_gap_eV": 3.2, "r2scan_rvv10_gap_without_spin_orbit_coupling_eV": 2.25, "spin_orbit_coupling_included": true, "bare_ionisation_energy_eV": 9.53, "bare_electron_affinity_eV": 6.32}, "film": {"formula": "Cu2HgSiTe4", "space_group": "I-42m", "lattice_lengths_A": [6.121, 6.121, 11.793], "face": "(001)", "cells_in_the_ending": 1, "outer_planes_before_relaxing": "Cu, Te₂ at 1.4 Å, HgSi at 2.9 Å (the cut goes through a plane of Cu₂, and leaves it partly filled, with Cu)", "on_the_relaxed_bare_face": "each element's outermost atom lies at a depth of 0.0 Å for Cu, 0.1 Å for Te, 1.7 Å for Hg and 1.8 Å for Si", "note": "The lattice lengths are the unstrained crystal's, and the bare levels the strained film's.", "hse06_gap_eV": 0.69, "r2scan_rvv10_gap_without_spin_orbit_coupling_eV": 0.3, "spin_orbit_coupling_included": true, "bare_ionisation_energy_eV": 4.74, "bare_electron_affinity_eV": 4.04}, "fit": "2 cells of Cu₂HgSiTe₄(001) on 5 of MoO₃(100), with [110] along [02-1], in 71.9 Å² and 184 atoms; the film is strained by +0.8% and −4.8% in the plane and +2.7% along its normal", "values": {"valence_offset_eV": 2.76, "conduction_offset_eV": 0.25, "work_of_separation_J_per_m2": 0.4, "shortest_distance_across_A": 1.9, "interface_dipole_eV": -2.03, "alignment": "staggered (type II), with the lower conduction edge in MoO₃ and the higher valence edge in Cu₂HgSiTe₄"}, "standard_errors": {"valence_offset_eV": 0.2, "conduction_offset_eV": 0.2, "interface_dipole_eV": 0.2}, "definitions": {"valence_offset_eV": "The film's valence edge less the substrate's.", "conduction_offset_eV": "The film's conduction edge less the substrate's.", "work_of_separation_J_per_m2": "The energy to part the interface into two relaxed slabs, with the film still strained.", "shortest_distance_across_A": "The shortest distance between an atom of the substrate and one of the film.", "interface_dipole_eV": "How far joining raises the film's levels against the substrate's, from where a common vacuum level puts them.", "standard_errors": "Rough allowances for tied endings, a field in a slab, charge in r²SCAN's bands or a semimetal's gap on the k-mesh. They aren't statistical, and leave out the method's own error."}, "search": ["the learned potential PET-MAD, with D3's dispersion, relaxed 32 placings, and has a work of separation of 0.52 J/m² for this one", "MoO₃ ends, before relaxing and in one cell of its face, in O, MoO at 1.8 Å, O at 2.2 Å", "Cu₂HgSiTe₄ ends, before relaxing and in one cell of its face, in Cu, Te₂ at 1.4 Å, HgSi at 2.9 Å (the cut goes through a plane of Cu₂, and leaves it partly filled, with Cu)"], "other_endings": [], "bonding": "shortest distance across 1.90 Å (Cu–O, the film's atom first); contacts within 1.17 times their covalent radii and 0.7 Å of both atoms' shortest: Cu–O 2.8 per nm² at 1.90–1.91 Å", "structure": {"cell_A": [[-7.374, 3.901, 0.0], [-3.687, -7.803, 0.0], [0.0, 0.0, 57.6]], "symbols": "O Mo O O O O Mo O O Mo O O O O Mo O O Mo O O O O Mo O O Mo O O O O Mo O O Mo O O O O Mo O O Mo O O O O Mo O O Mo O O O O Mo O O Mo O O O O Mo O O Mo O O O O Mo O O Mo O O O O Mo O O Mo O O O O Mo O O Mo O O O O Mo O O Mo O O O O Mo O O Mo O O O O Mo O O Mo O O O O Mo O Cu Te Te Hg Si Te Te Cu Cu Te Te Hg Si Te Te Cu Cu Te Te Hg Si Te Te Cu Cu Te Te Hg Si Te Te Cu Cu Te Te Hg Si Te Te Cu Cu Te Te Hg Si Te Te Cu Cu Te Te Hg Si Te Te Cu Cu Te Te Hg Si Te Te Cu", "substrate_atoms": 120, "positions_from_the_learned_potential_A": [[-6.45, -3.79, 6.79], [-6.45, -3.62, 8.44], [-6.46, -1.89, 8.66], [-4.61, -3.92, 8.98], [-6.46, 0.0, 10.82], [-4.61, -2.02, 11.12], [-4.61, -0.29, 11.35], [-4.61, -0.13, 13.01], [-6.45, -2.08, 13.61], [-6.45, -2.25, 15.27], [-6.45, -0.08, 15.5], [-4.61, -1.95, 15.8], [-6.45, -1.95, 17.62], [-4.61, -3.82, 17.93], [-4.61, -1.65, 18.15], [-4.61, -1.82, 19.82], [-6.45, -3.77, 20.42], [-6.46, -3.61, 22.08], [-6.47, -1.88, 22.33], [-4.61, -3.91, 22.62], [-6.46, 0.01, 24.62], [-4.62, -2.02, 24.83], [-4.6, -0.3, 25.08], [-4.54, -0.12, 26.76], [-6.45, 0.11, 6.79], [-6.45, 0.28, 8.44], [-6.46, 2.02, 8.66], [-4.61, -0.02, 8.98], [-10.14, -3.9, 10.82], [-4.61, 1.88, 11.12], [-8.3, -4.19, 11.35], [-8.3, -4.04, 13.01], [-6.45, 1.82, 13.61], [-6.45, 1.65, 15.27], [-10.14, -3.98, 15.5], [-4.61, 1.95, 15.8], [-6.45, 1.95, 17.62], [-4.61, 0.08, 17.93], [-4.61, 2.25, 18.15], [-4.61, 2.08, 19.82], [-6.45, 0.13, 20.42], [-6.44, 0.29, 22.07], [-6.45, 2.02, 22.33], [-4.61, -0.01, 22.64], [-10.13, -3.91, 24.62], [-4.6, 1.88, 24.83], [-8.27, -4.2, 24.94], [-7.97, -3.99, 26.64], [-2.77, -3.79, 6.79], [-2.77, -3.62, 8.44], [-2.77, -1.89, 8.66], [-8.3, -0.02, 8.98], [-2.77, 0.0, 10.82], [-8.3, 1.88, 11.12], [-0.92, -0.29, 11.35], [-0.92, -0.13, 13.01], [-2.77, -2.08, 13.61], [-2.77, -2.25, 15.27], [-2.77, -0.08, 15.5], [-8.3, 1.95, 15.8], [-2.77, -1.95, 17.62], [-8.3, 0.08, 17.93], [-0.92, -1.65, 18.15], [-0.92, -1.82, 19.82], [-2.77, -3.77, 20.42], [-2.76, -3.62, 22.08], [-2.75, -1.89, 22.33], [-8.28, -0.0, 22.7], [-2.77, -0.01, 24.56], [-8.3, 1.89, 24.8], [-0.93, -0.29, 25.09], [-1.0, -0.2, 26.78], [-2.77, 0.11, 6.79], [-2.77, 0.28, 8.44], [-6.46, -5.79, 8.66], [-0.93, -0.02, 8.98], [-6.46, -3.9, 10.82], [-4.61, -5.92, 11.12], [-4.61, -4.19, 11.35], [-4.61, -4.04, 13.01], [-6.45, -5.99, 13.61], [-6.45, -6.15, 15.27], [-6.45, -3.98, 15.5], [-4.61, -5.85, 15.8], [-6.45, -5.85, 17.62], [-0.92, 0.08, 17.93], [-4.61, -5.55, 18.15], [-4.61, -5.72, 19.82], [-2.77, 0.13, 20.42], [-2.76, 0.29, 22.07], [-6.47, -5.78, 22.31], [-0.92, 0.0, 22.63], [-6.43, -3.91, 24.39], [-4.61, -5.96, 24.83], [-4.61, -4.21, 24.94], [-4.62, -3.99, 26.6], [-10.14, -3.79, 6.79], [-10.14, -3.62, 8.44], [-2.77, -5.79, 8.66], [-8.3, -3.92, 8.98], [-2.77, -3.9, 10.82], [-8.3, -2.02, 11.12], [-8.3, -0.29, 11.35], [-8.3, -0.13, 13.01], [-10.14, -2.08, 13.61], [-10.14, -2.25, 15.27], [-2.77, -3.98, 15.5], [-8.3, -1.95, 15.8], [-2.77, -5.85, 17.62], [-8.3, -3.82, 17.93], [-8.3, -1.65, 18.15], [-8.3, -1.82, 19.82], [-10.14, -3.77, 20.42], [-10.15, -3.62, 22.07], [-2.75, -5.79, 22.32], [-8.31, -3.91, 22.7], [-2.79, -3.91, 24.39], [-8.29, -2.01, 24.83], [-8.32, -0.28, 24.94], [-8.61, -0.04, 26.64], [-5.53, -0.96, 50.81], [-1.21, -1.09, 50.72], [-4.27, 1.1, 50.72], [-6.44, 1.92, 49.11], [-8.29, -1.97, 49.03], [-9.15, -3.76, 47.45], [-7.42, -0.18, 47.44], [-7.36, -4.89, 46.01], [-3.67, -6.84, 45.99], [-4.74, 1.04, 44.65], [-0.77, -1.07, 44.65], [-8.28, -1.97, 42.97], [-6.44, 1.93, 42.99], [-7.29, 0.15, 41.39], [-9.28, -4.09, 41.39], [-5.52, -0.99, 39.96], [-1.83, -2.94, 39.93], [-1.05, -0.91, 38.59], [-4.45, 0.88, 38.59], [-6.44, 1.94, 36.91], [-8.28, -1.97, 36.94], [-9.13, -3.75, 35.33], [-7.43, -0.18, 35.33], [-7.36, -4.89, 33.9], [-3.67, -6.84, 33.87], [-4.66, 1.02, 32.56], [-0.84, -1.05, 32.56], [-8.26, -1.94, 30.71], [-6.43, 1.95, 31.02], [-6.91, 0.12, 29.38], [-9.65, -3.99, 29.41], [-1.77, -3.2, 28.33], [-3.68, -6.81, 50.81], [-6.74, -3.04, 50.72], [-2.42, -4.75, 50.72], [-4.6, -3.93, 49.11], [-2.76, -0.02, 49.03], [-3.62, -1.81, 47.45], [-5.57, -6.03, 47.44], [-1.83, -2.94, 46.01], [-5.52, -0.99, 45.99], [-2.89, -4.81, 44.65], [-6.3, -3.02, 44.65], [-2.75, -0.02, 42.97], [-4.6, -3.92, 42.99], [-5.44, -5.7, 41.39], [-3.75, -2.13, 41.39], [-3.67, -6.84, 39.96], [-7.36, -4.89, 39.93], [-6.58, -2.86, 38.59], [-2.61, -4.97, 38.59], [-4.6, -3.92, 36.91], [-2.75, -0.02, 36.94], [-3.6, -1.8, 35.33], [-5.59, -6.04, 35.33], [-1.83, -2.94, 33.9], [-5.52, -0.99, 33.87], [-2.87, -4.82, 32.52], [-6.31, -3.02, 32.52], [-2.76, -0.04, 30.64], [-4.59, -3.93, 30.87], [-5.37, -5.69, 29.21], [-3.84, -2.18, 29.21], [-7.45, -4.63, 28.38]], "relaxed_positions_A": [[-6.45, -3.79, 6.79], [-6.45, -3.62, 8.44], [-6.46, -1.89, 8.66], [-4.61, -3.92, 8.98], [-6.46, 0.0, 10.82], [-4.61, -2.02, 11.12], [-4.61, -0.29, 11.35], [-4.61, -0.13, 13.01], [-6.45, -2.08, 13.61], [-6.45, -2.25, 15.27], [-6.45, -0.08, 15.5], [-4.61, -1.95, 15.8], [-6.45, -1.95, 17.62], [-4.61, -3.82, 17.93], [-4.61, -1.65, 18.15], [-4.61, -1.82, 19.82], [-6.45, -3.77, 20.42], [-6.46, -3.59, 22.08], [-6.46, -1.86, 22.3], [-4.61, -3.88, 22.57], [-6.45, 0.02, 24.52], [-4.61, -2.02, 24.77], [-4.6, -0.27, 24.98], [-4.51, -0.09, 26.65], [-6.45, 0.11, 6.79], [-6.45, 0.28, 8.44], [-6.46, 2.02, 8.66], [-4.61, -0.02, 8.98], [-10.14, -3.9, 10.82], [-4.61, 1.88, 11.12], [-8.3, -4.19, 11.35], [-8.3, -4.04, 13.01], [-6.45, 1.82, 13.61], [-6.45, 1.65, 15.27], [-10.14, -3.98, 15.5], [-4.61, 1.95, 15.8], [-6.45, 1.95, 17.62], [-4.61, 0.08, 17.93], [-4.61, 2.25, 18.15], [-4.61, 2.08, 19.82], [-6.45, 0.13, 20.42], [-6.44, 0.3, 22.08], [-6.45, 2.04, 22.31], [-4.62, 0.01, 22.62], [-10.13, -3.89, 24.55], [-4.6, 1.89, 24.77], [-8.26, -4.17, 24.92], [-7.93, -4.0, 26.61], [-2.77, -3.79, 6.79], [-2.77, -3.62, 8.44], [-2.77, -1.89, 8.66], [-8.3, -0.02, 8.98], [-2.77, 0.0, 10.82], [-8.3, 1.88, 11.12], [-0.92, -0.29, 11.35], [-0.92, -0.13, 13.01], [-2.77, -2.08, 13.61], [-2.77, -2.25, 15.27], [-2.77, -0.08, 15.5], [-8.3, 1.95, 15.8], [-2.77, -1.95, 17.62], [-8.3, 0.08, 17.93], [-0.92, -1.65, 18.15], [-0.92, -1.82, 19.82], [-2.77, -3.77, 20.42], [-2.77, -3.6, 22.08], [-2.76, -1.86, 22.29], [-8.28, 0.02, 22.67], [-2.77, -0.0, 24.41], [-8.3, 1.9, 24.73], [-0.94, -0.26, 25.0], [-1.04, -0.19, 26.68], [-2.77, 0.11, 6.79], [-2.77, 0.28, 8.44], [-6.46, -5.79, 8.66], [-0.93, -0.02, 8.98], [-6.46, -3.9, 10.82], [-4.61, -5.92, 11.12], [-4.61, -4.19, 11.35], [-4.61, -4.04, 13.01], [-6.45, -5.99, 13.61], [-6.45, -6.15, 15.27], [-6.45, -3.98, 15.5], [-4.61, -5.85, 15.8], [-6.45, -5.85, 17.62], [-0.92, 0.08, 17.93], [-4.61, -5.55, 18.15], [-4.61, -5.72, 19.82], [-2.77, 0.13, 20.42], [-2.76, 0.3, 22.08], [-6.46, -5.77, 22.29], [-0.91, 0.03, 22.62], [-6.43, -3.91, 24.34], [-4.62, -5.94, 24.79], [-4.61, -4.18, 24.93], [-4.6, -3.98, 26.59], [-10.14, -3.79, 6.79], [-10.14, -3.62, 8.44], [-2.77, -5.79, 8.66], [-8.3, -3.92, 8.98], [-2.77, -3.9, 10.82], [-8.3, -2.02, 11.12], [-8.3, -0.29, 11.35], [-8.3, -0.13, 13.01], [-10.14, -2.08, 13.61], [-10.14, -2.25, 15.27], [-2.77, -3.98, 15.5], [-8.3, -1.95, 15.8], [-2.77, -5.85, 17.62], [-8.3, -3.82, 17.93], [-8.3, -1.65, 18.15], [-8.3, -1.82, 19.82], [-10.14, -3.77, 20.42], [-10.15, -3.61, 22.07], [-2.75, -5.77, 22.29], [-8.31, -3.88, 22.67], [-2.8, -3.92, 24.34], [-8.28, -1.99, 24.81], [-8.32, -0.24, 24.91], [-8.66, -0.01, 26.59], [-5.53, -0.95, 50.81], [-1.22, -1.09, 50.71], [-4.27, 1.11, 50.71], [-6.45, 1.92, 49.1], [-8.29, -1.96, 49.02], [-9.16, -3.76, 47.44], [-7.42, -0.17, 47.43], [-7.36, -4.89, 46.01], [-3.68, -6.84, 45.98], [-4.74, 1.04, 44.65], [-0.77, -1.07, 44.64], [-8.29, -1.96, 42.97], [-6.44, 1.94, 42.99], [-7.29, 0.16, 41.38], [-9.28, -4.08, 41.38], [-5.52, -0.99, 39.95], [-1.84, -2.94, 39.92], [-1.06, -0.91, 38.59], [-4.46, 0.89, 38.58], [-6.45, 1.94, 36.91], [-8.29, -1.96, 36.93], [-9.14, -3.74, 35.32], [-7.44, -0.18, 35.32], [-7.36, -4.89, 33.89], [-3.68, -6.84, 33.87], [-4.66, 1.03, 32.56], [-0.86, -1.04, 32.56], [-8.27, -1.94, 30.73], [-6.45, 1.95, 31.03], [-6.93, 0.12, 29.37], [-9.66, -4.0, 29.39], [-1.74, -3.21, 28.29], [-3.69, -6.8, 50.81], [-6.75, -3.04, 50.71], [-2.43, -4.74, 50.71], [-4.61, -3.93, 49.1], [-2.76, -0.01, 49.02], [-3.63, -1.81, 47.44], [-5.58, -6.02, 47.43], [-1.83, -2.94, 46.01], [-5.52, -0.99, 45.98], [-2.9, -4.81, 44.65], [-6.3, -3.02, 44.64], [-2.76, -0.01, 42.97], [-4.6, -3.91, 42.99], [-5.45, -5.7, 41.38], [-3.75, -2.13, 41.38], [-3.68, -6.84, 39.95], [-7.37, -4.89, 39.92], [-6.59, -2.86, 38.59], [-2.62, -4.97, 38.58], [-4.6, -3.91, 36.91], [-2.76, -0.01, 36.93], [-3.61, -1.79, 35.32], [-5.59, -6.03, 35.32], [-1.83, -2.94, 33.89], [-5.52, -0.99, 33.87], [-2.88, -4.82, 32.53], [-6.32, -3.01, 32.52], [-2.77, -0.02, 30.65], [-4.59, -3.92, 30.88], [-5.4, -5.66, 29.21], [-3.81, -2.18, 29.2], [-7.47, -4.6, 28.36]], "largest_force_eV_per_A": 0.076}, "notes_on_the_results": {"known_limit": "Our DFT code often warns that a k-mesh, which is shifted off Γ, lacks the crystal's symmetry. For 107 bulk crystals with that warning, the HSE06 gaps were within 0.1 eV of VASP's. Its effect on the slabs is untested. ", "warnings": ["Cu₂HgSiTe₄'s bare levels, and so the dipole, are those of its partly filled plane, and may be far from a real surface's. So may the line-up, where the crystals hardly bond.", "In r²SCAN's narrower gaps the two crystals' bands overlap, so charge that passes between them may make the offsets too small.", "Alone, the slab of Cu₂HgSiTe₄ has rearranged, moving an atom of Cu by 1.3 Å. Its bare levels are that slab's, and the work is measured against it."]}, "run_times": ["structure search with the learned potential PET-MAD and D3 (184 atoms): 615 s on 16 vCPUs (AMD EPYC).", "r²SCAN+rVV10 potentials and edges of a bulk crystal in our DFT code, 2 runs (8 to 16 atoms): 6 to 10 s each on 16 vCPUs (AMD EPYC).", "HSE06 band edges of a bulk crystal in our DFT code, 2 runs (8 to 16 atoms): 13 to 24 s each on 16 vCPUs (AMD EPYC, Intel Xeon).", "r²SCAN+rVV10 relaxation of a slab in our DFT code, 3 runs (64 to 184 atoms): 87 to 1,569 s each on 16 vCPUs (Intel Xeon).", "r²SCAN+rVV10 single point of a slab in our DFT code (184 atoms): 415 s on 60 vCPUs (Intel Xeon).", "r²SCAN+rVV10 single point of a slab in our DFT code, 2 runs (64 to 120 atoms): 115 to 131 s each on 16 vCPUs (Intel Xeon)."]}